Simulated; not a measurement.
{"formula": "Sb2OSe2", "space_group": "C2/m", "property": "Bader charges", "method": {"name": "r²SCAN+rVV10, with Bader's analysis of the density", "program": "our DFT code", "known_error": "In our tests on over 100 crystals, our DFT code's and VASP's mean charges of an element differed by 0.01 e in the median, and by about 0.3 e at most, in perchlorates, where our DFT code's match a calculation with all the electrons."}, "notes": ["Sites are numbered by element in the order of the structure's list, and are given only where an element's atoms differ by 0.05 e or more.", "A Bader charge is not an oxidation state: in a salt it's usually smaller, and in an alloy it also counts how the atoms share the space.", "Our own script averages the atoms' charges, and gives any maximum of the density on a bond between two like atoms of a non-metal or metalloid to those atoms.", "The values leave out spin–orbit coupling.", "The remaining notes are on the crystal's structure and ground state.", "Without spin–orbit coupling, a narrow gap in r²SCAN+rVV10 of a compound of Sb, Te, Hg or Tl can be too wide as well as too narrow."], "values": {"mean_charges_e": {"Sb": 1.35, "O": -1.28, "Se": -0.71}, "charges_of_unlike_sites_e": {"Sb1": 1.02, "Sb2": 1.68, "Se1": -0.73, "Se2": -0.68}, "mean_basin_volumes_Å3": {"Sb": 22.2, "O": 13.9, "Se": 30.6}}, "structure": {"cell": {"a": 11.375, "b": 4.107, "c": 10.526, "beta": 103.52}, "sites": [["Sb", "4i", 0.1144, 0, 0.3786], ["Sb", "4i", 0.2009, 0, 0.8713], ["O", "4i", 0.2586, 0, 0.0677], ["Se", "4i", 0.3462, 0, 0.4129], ["Se", "4i", 0.4131, 0, 0.8119]], "relaxed_in": "r²SCAN+rVV10", "starting_structure": "a guess, made by putting other elements into another crystal's structure, and relaxing or resizing it with learned potentials"}, "ground_state": {"method": "r²SCAN+rVV10", "program": "our DFT code", "energy_above_hull_meV_per_atom": 6, "magnetic_order": "none"}, "notes_on_the_results": {"notes": ["The remaining notes are on the crystal's structure and ground state.", "The crystal's relaxation began in space group P-1 with 20 atoms in the primitive cell, and ended within 0.03 Å of the higher symmetry of space group C2/m."]}, "run_times": {"this_property": ["Our DFT code, r²SCAN+rVV10 single point with Bader charges (10 atoms, 180 k-points): 13 s on 16 vCPUs (AMD EPYC)."]}}